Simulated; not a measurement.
{"property": "the segregation of a surface solute to a step, and its effect on the step's energy", "crystal": "bcc Mo", "terrace": "(110)", "step": "the step along [1-11]", "guest": "Cu", "series": ["Solutes at the step along [1-11] on Mo(110), by the guest", "Cu as a solute at steps, by the surface and its step"], "method": "Plane-wave PAW DFT in VASP 6.6.1, in r²SCAN+rVV10, PBEsol and RPBE, with the datasets Cu and Mo_pv (made for PBE), a cutoff of 400 eV and 0.3 eV of first-order Methfessel–Paxton smearing, from which the energies are extrapolated to none. In rVV10, b is 11.95. PBEsol relaxed the atoms, keeping their symmetry, until no force passed 0.017 eV/Å, with rough real-space projectors and 8 k-points in the whole zone. Each method's energy is a single point on that structure, stretched to the method's own bulk lattice, on 18 k-points in PBEsol and as dense a mesh in the others. The runs have no spin. There is no spin–orbit, zero-point or thermal term. No reconstruction was tried, though some real faces and edges have one. The slab is a (5 4 -1) vicinal face of 69 atoms, about 5 layers thick with its lowest 33 atoms held, whose terraces are 11.5 Å wide. It has one guest in each 8.1 Å along the steps. All sites share that cell and k-mesh, and the single points have a dipole correction.", "definitions": "The guest took the place of one Mo atom in the top layer: in the terrace's middle, in the step's edge, or in its foot, which is the lower terrace's first bare row. It was also added against the step, where the next row would begin, and in each sort of hollow in the terrace's middle. Those slabs have one more Mo atom, which is counted at the bulk metal's energy, as if it came from a kink. Deeper sites, kinks and pairs of guests weren't tried, and any of them may lie lower. The binding is the lowest energy in the terrace's middle less the lowest at the step, so a positive one means that the guest gathers at steps. The ratio of occupancies is the Boltzmann factor of that alone, for dilute guests in equilibrium. The change in the step's energy is for moving one guest from the terraces to each 8.1 Å of step. Distances are PBEsol's, with the edge and the terrace's plane taken at the unrelaxed sites, and neighbours' coordinates are along the step, across it towards the lower terrace, and up from the terrace. A change in the work function is from the clean slab's, is converged only to about 0.04 eV, and is left out where a run's density hadn't settled enough for that.", "known_errors": "This method missed our check against 30 observations of whether a guest gathers at steps, which asked it to beat always guessing steps. The sign of r²SCAN+rVV10's binding was right in 27 of the 29 that it was run on, and PBEsol's and RPBE's in 28 of 30, exactly as many as by that guess. Every wrong sign was that of a binding within about 0.06 eV of zero, and r²SCAN+rVV10's for Fe in Pt compared unlike magnetic states. The test is weak: only two of the observed guests stay on terraces, several were seen as rows and not as single atoms, and it doesn't test the binding's size. Those counts are for our usual k-mesh. On a denser one, r²SCAN+rVV10's binding of S on Cu(100) goes from just under zero to 0.02 eV, which makes that sign wrong too. The cell's size is the largest numerical error that we found. In PBEsol tests of guests on Cu, Mo and Ru, terraces about 1.5 times as wide moved the binding by 0.01 to 0.12 eV, which is 5 to 40% of those over 0.1 eV. From five to seven layers, that of Cu in Mo ranged from 0.30 to 0.35 eV. From five to eight, that of In in Cu fell from 0.13 to 0.09 eV, though on a denser k-mesh only from 0.11 to 0.10. Denser meshes moved four guests' bindings by at most 0.02 eV (17%), but that of S on a thinner slab of Cu(100) from 0.03 to 0.06 eV. For 40 guests on Cu and Ag that we chose for their sensitivity to the mesh, one 1.4 times as dense each way as our usual one moved the bindings by a median of 0.03 eV and by at most 0.05 eV, and those over 0.1 eV by 4 to 30%. On Al, a mesh 1.7 times as dense each way as our usual one moved them by up to 0.05 eV, which took that of Ag from 0.25 to 0.20 eV (20%). Relaxing in each method moved those of In and O on Cu, which have no spin, by under 0.01 eV (5%). In r²SCAN+rVV10 it lowered that of Mo in Cu, whose moment differs between methods, by 0.03 eV (19%). Randomly moved starts found no lower site in four cases.", "binding_to_the_step_eV": {"r²SCAN+rVV10": 0.34, "PBEsol": 0.32, "RPBE": 0.3}, "agreement": "The methods agree on its sign, and their range is 11% of their mean.", "energies_relative_to_that_in_the_terrace_eV": {"in the edge": {"r²SCAN+rVV10": -0.34, "PBEsol": -0.32, "RPBE": -0.29}, "in the foot": {"r²SCAN+rVV10": 0.64, "PBEsol": 0.62, "RPBE": 0.62}, "added against the step": {"r²SCAN+rVV10": -0.28, "PBEsol": -0.28, "RPBE": -0.3}, "added on the terrace": {"r²SCAN+rVV10": 0.31, "PBEsol": 0.3, "RPBE": 0.14}}, "lowest_at_the_step": {"r²SCAN+rVV10": "in the edge", "PBEsol": "in the edge, or added against the step, within 0.05 eV", "RPBE": "added against the step, or in the edge, within 0.05 eV"}, "check_of_the_k_mesh": "On the relaxations' mesh, which is about 1.5 times as coarse each way, PBEsol's binding changes by +40 meV (13%), and its energies relative to the terrace by up to 43 meV. The values' own mesh usually errs by much less.", "log10_of_the_ratio_of_the_best_step_site's_occupancy_to_the_best_terrace_site's": {"25 °C": {"r²SCAN+rVV10": 5.7, "PBEsol": 5.4, "RPBE": 5.2}, "200 °C": {"r²SCAN+rVV10": 3.6, "PBEsol": 3.4, "RPBE": 3.2}, "400 °C": {"r²SCAN+rVV10": 2.5, "PBEsol": 2.4, "RPBE": 2.3}}, "change_in_the_step's_energy_at_this_coverage_meV_per_ang": {"r²SCAN+rVV10": -42, "PBEsol": -39, "RPBE": -37}, "clean_step_energy_from_thicker_slabs_meV_per_ang": {"r²SCAN+rVV10": 179, "PBEsol": 168, "RPBE": 142}, "sites": [{"site": 1, "place": "in the terrace", "nearest_atoms": "4 Mo beneath the surface at 2.64 to 3.02 Å and 6 Mo of the terrace at 2.75 to 3.11 Å", "above_the_terrace's_plane_ang": -0.12, "energy_relative_to_that_in_the_terrace_eV": {"r²SCAN+rVV10": 0.0, "PBEsol": 0.0, "RPBE": 0.0}, "change_in_the_work_function_eV": {"PBEsol": -0.01}, "neighbours_from_the_guest_ang": ["Mo 0.92 -1.28 -2.12", "Mo -0.91 1.29 -2.13", "Mo 0.98 2.57 0.01", "Mo -0.90 -2.60 0.03", "Mo -2.77 -0.04 0.04", "Mo 2.78 0.05 0.04", "Mo -1.78 -1.26 -2.07", "Mo 1.79 1.26 -2.07", "Mo -1.76 2.48 -0.03", "Mo 1.81 -2.52 0.00"]}, {"site": 2, "place": "in the edge", "nearest_atoms": "2 Mo beneath the surface at 2.52 to 2.93 Å, 2 Mo of the foot at 2.66 to 2.98 Å, 2 Mo of the terrace at 2.68 to 2.97 Å and 2 Mo of the edge at 2.73 to 2.81 Å", "beyond_the_edge_ang": -0.14, "above_the_edge_ang": -0.21, "energy_relative_to_that_in_the_terrace_eV": {"r²SCAN+rVV10": -0.34, "PBEsol": -0.32, "RPBE": -0.29}, "neighbours_from_the_guest_ang": ["Mo 0.87 -1.16 -2.06", "Mo -0.96 1.47 -2.00", "Mo -0.97 -2.49 0.10", "Mo 2.73 0.05 0.03", "Mo -2.81 0.01 0.04", "Mo -1.85 -1.11 -1.98", "Mo 1.76 -2.40 0.06", "Mo 1.75 1.40 -1.97"]}, {"site": 3, "place": "in the foot", "nearest_atoms": "5 Mo beneath the surface at 2.69 to 3.16 Å, 2 Mo of the foot at 2.69 to 2.78 Å, 2 Mo of the edge at 2.70 to 2.96 Å and 2 Mo of the terrace at 2.70 to 2.95 Å", "beyond_the_edge_ang": 1.4, "above_the_edge_ang": -2.15, "energy_relative_to_that_in_the_terrace_eV": {"r²SCAN+rVV10": 0.64, "PBEsol": 0.62, "RPBE": 0.62}, "change_in_the_work_function_eV": {"PBEsol": 0.0}, "neighbours_from_the_guest_ang": ["Mo -2.68 -0.10 -0.07", "Mo -0.86 1.17 -2.26", "Mo 1.04 2.48 -0.15", "Mo 1.04 -1.55 1.95", "Mo -0.85 -2.64 -0.08", "Mo 2.78 -0.09 -0.03", "Mo 0.94 -1.37 -2.28", "Mo -1.70 2.41 -0.14", "Mo -1.72 -1.46 1.91", "Mo 1.83 1.16 -2.23", "Mo -1.75 -1.36 -2.26", "Mo 1.85 -2.66 -0.10"]}, {"site": 4, "place": "added against the step", "nearest_atoms": "2 Mo of the foot at 2.46 to 2.77 Å, 1 Mo of the terrace at 2.63 Å and 1 Mo of the edge at 2.65 Å", "beyond_the_edge_ang": 2.39, "above_the_edge_ang": -0.27, "energy_relative_to_that_in_the_terrace_eV": {"r²SCAN+rVV10": -0.28, "PBEsol": -0.28, "RPBE": -0.3}, "neighbours_from_the_guest_ang": ["Mo 1.01 -1.10 -1.96", "Mo -0.84 1.48 -2.01", "Mo -0.87 -2.51 0.13", "Mo -1.75 -1.06 -1.87", "Mo 1.85 -2.43 0.09", "Mo 1.86 1.44 -1.99"]}, {"site": 5, "place": "added on the terrace", "nearest_atoms": "4 Mo of the terrace at 2.50 to 2.96 Å", "above_the_terrace's_plane_ang": 1.8, "energy_relative_to_that_in_the_terrace_eV": {"r²SCAN+rVV10": 0.31, "PBEsol": 0.3, "RPBE": 0.14}, "neighbours_from_the_guest_ang": ["Mo -1.06 1.23 -1.90", "Mo 0.85 -1.41 -1.89", "Mo 1.69 1.20 -1.85", "Mo -1.88 -1.36 -1.84"]}], "clean_slab_in_PBEsol": {"work_function_eV": 4.45, "atom_of_the_terrace": {"neighbours_within_3.3_ang": 10, "filled_d_states'_centre_relative_to_the_Fermi_level_eV": -2.32}, "atom_of_the_foot": {"neighbours_within_3.3_ang": 12, "filled_d_states'_centre_relative_to_the_Fermi_level_eV": -2.53}, "atom_of_the_edge": {"neighbours_within_3.3_ang": 8, "filled_d_states'_centre_relative_to_the_Fermi_level_eV": -2.2}}, "bulk_lattices_ang": {"r²SCAN+rVV10": {"a": 3.149}, "PBEsol": {"a": 3.128}, "RPBE": {"a": 3.174}}, "run_times": ["r²SCAN+rVV10 fit of a bulk lattice, in VASP (1 atoms): 108 s on 16 vCPUs (AMD EPYC).", "PBEsol fit of a bulk lattice, in VASP (1 atoms): 34 s on 16 vCPUs (AMD EPYC).", "RPBE fit of a bulk lattice, in VASP (1 atoms): 27 s on 16 vCPUs (Intel Xeon).", "PBEsol relaxation of a slab, in VASP (23 atoms): 602 s on 16 vCPUs (AMD EPYC).", "PBEsol relaxation of a slab, in VASP, 5 runs (69 to 70 atoms): 707 to 2,495 s each on 32 vCPUs (AMD EPYC, Intel Xeon).", "PBEsol single point of a slab, in VASP, 7 runs (69 to 70 atoms): 595 to 1,593 s each on 32 vCPUs (AMD EPYC).", "r²SCAN+rVV10 single point of a slab, in VASP, 5 runs (69 to 70 atoms): 1,322 to 2,206 s each on 32 vCPUs (AMD EPYC).", "RPBE single point of a slab, in VASP, 5 runs (69 to 70 atoms): 1,002 to 1,181 s each on 32 vCPUs (AMD EPYC, Intel Xeon)."]}